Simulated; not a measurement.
{"series": "Paramagnetic pairs with Fe on a site of Ga in wurtzite GaN, at the charge 0", "what_changes": "its partner (a small v is a vacancy)", "about": "These values are gathered from the members' own records, and the series may have further members that aren't given here. A pair of members is compared in the methods that have both. The methods disagree on it if two put it in opposite orders, each by more than any stated margin, and it's otherwise too close to tell if one is within that margin. Signs are counted likewise. A percentage is null where the mean size is within the margin. Agreement between methods doesn't show that they're right.", "quantities": [{"quantity": "the principal hyperfine coupling of ⁶⁹Ga, for the shell and along the axis where it's largest in HSE06, in MHz", "methods_and_checks": ["These are calculated by DFT in VASP, in HSE06, a dielectric-dependent PBE0, r²SCAN and PBEsol, all at HSE06's static structure, with no spin–orbit coupling. Even in the hybrids, a small isotropic part can be off by tens of per cent or more for that reason, as each record's tests on radicals show. Each cell has one k-point. For the same spin density a coupling goes as 1/S. Against measured couplings, HSE06's median error in size was 7% for nuclei other than transition-metal guests' own, which passed our check, and 39% for those, which missed it: d³ and d⁵ ions were too small, and the d⁷ and d⁸ ions of Co, Ni and Cu too large."], "members": [{"member": "Al_Ga, S = 5/2", "HSE06": 8.3, "DD-PBE0": 9.14, "r²SCAN": 9.51, "PBEsol": 12.6}, {"member": "As_N, S = 5/2", "HSE06": 9.4, "DD-PBE0": 10.3, "r²SCAN": 11.0, "PBEsol": 14.2}, {"member": "B_Ga, S = 5/2", "HSE06": 8.8, "DD-PBE0": 9.74, "r²SCAN": 10.2, "PBEsol": 13.4}, {"member": "Be_Ga, S = 3", "note": "another state is lower", "HSE06": -16.3, "DD-PBE0": -15.8, "r²SCAN": -16.5, "PBEsol": -12.9}, {"member": "Be_i, S = 3/2", "HSE06": 20.2, "DD-PBE0": 21.0, "r²SCAN": 22.7, "PBEsol": 24.4}, {"member": "Ca_Ga, S = 2", "HSE06": 22.0, "DD-PBE0": 20.6, "r²SCAN": 22.2, "PBEsol": 22.3}, {"member": "Cd_Ga, S = 2", "HSE06": 26.5, "DD-PBE0": 25.7, "r²SCAN": 27.1, "PBEsol": 27.3}, {"member": "Ge_Ga, S = 2", "HSE06": 11.8, "DD-PBE0": 12.8, "r²SCAN": 14.0, "PBEsol": 16.4}, {"member": "H_i, S = 2", "HSE06": 18.2, "DD-PBE0": 19.5, "r²SCAN": 21.1, "PBEsol": 23.9}, {"member": "In_Ga, S = 5/2", "HSE06": 8.26, "DD-PBE0": 9.04, "r²SCAN": 9.44, "PBEsol": 12.4}, {"member": "Li_Ga, S = 5/2", "note": "another state is close; has opposed spins", "HSE06": 23.3, "DD-PBE0": 22.0, "r²SCAN": 22.8, "PBEsol": 21.9}, {"member": "Li_i, S = 2", "HSE06": 12.2, "DD-PBE0": 13.1, "r²SCAN": 14.5, "PBEsol": 16.8}, {"member": "Mg_Ga, S = 2", "HSE06": 22.9, "DD-PBE0": 21.9, "r²SCAN": 23.6, "PBEsol": 23.4}, {"member": "N_i, S = 2", "HSE06": -23.7, "DD-PBE0": -20.5, "r²SCAN": -18.2, "PBEsol": -12.6}, {"member": "O_N, S = 2", "HSE06": 11.9, "DD-PBE0": 12.8, "r²SCAN": 13.3, "PBEsol": 15.0}, {"member": "P_N, S = 5/2", "HSE06": 9.34, "DD-PBE0": 10.2, "r²SCAN": 10.9, "PBEsol": 14.0}, {"member": "S_N, S = 2", "HSE06": 16.3, "DD-PBE0": 17.7, "r²SCAN": 19.3, "PBEsol": 22.8}, {"member": "Sc_Ga, S = 5/2", "HSE06": 9.58, "DD-PBE0": 10.4, "r²SCAN": 10.9, "PBEsol": 14.0}, {"member": "Si_Ga, S = 2", "HSE06": 11.9, "DD-PBE0": 12.8, "r²SCAN": 14.0, "PBEsol": 16.4}, {"member": "Sn_Ga, S = 2", "HSE06": 11.8, "DD-PBE0": 12.7, "r²SCAN": 13.7, "PBEsol": 16.1}, {"member": "Zn_Ga, S = 2", "HSE06": 27.4, "DD-PBE0": 26.7, "r²SCAN": 28.2, "PBEsol": 28.5}, {"member": "v_N, S = 2", "HSE06": 12.9, "DD-PBE0": 14.4, "r²SCAN": 24.5, "PBEsol": 22.3}], "agreement": {"margin": 1.0, "all methods": {"on_each_member's_sign": {"agree": 22, "disagree": 0}, "on_each_pair's_order": {"agree": 185, "disagree": 9, "too_close_to_tell": 37}}, "DD-PBE0 against HSE06": {"on_each_member's_sign": {"agree": 22, "disagree": 0}, "on_each_pair's_order": {"agree": 203, "disagree": 0, "too_close_to_tell": 28}, "mean_difference": 0.602, "mean_absolute_difference_as_percent_of_the_mean_size": 6.9, "mean_absolute_difference_in_changes_between_members_as_percent_of_their_mean_size": 9.0}, "r²SCAN against HSE06": {"on_each_member's_sign": {"agree": 22, "disagree": 0}, "on_each_pair's_order": {"agree": 196, "disagree": 5, "too_close_to_tell": 30}, "mean_difference": 2.06, "mean_absolute_difference_as_percent_of_the_mean_size": 13.6, "mean_absolute_difference_in_changes_between_members_as_percent_of_their_mean_size": 18.1}, "PBEsol against HSE06": {"on_each_member's_sign": {"agree": 22, "disagree": 0}, "on_each_pair's_order": {"agree": 188, "disagree": 4, "too_close_to_tell": 39}, "mean_difference": 4.07, "mean_absolute_difference_as_percent_of_the_mean_size": 26.9, "mean_absolute_difference_in_changes_between_members_as_percent_of_their_mean_size": 24.9}}}, {"quantity": "the principal hyperfine coupling of ¹⁴N, for the shell and along the axis where it's largest in HSE06, in MHz", "methods_and_checks": ["These are calculated by DFT in VASP, in HSE06, a dielectric-dependent PBE0, r²SCAN and PBEsol, all at HSE06's static structure, with no spin–orbit coupling. Even in the hybrids, a small isotropic part can be off by tens of per cent or more for that reason, as each record's tests on radicals show. Each cell has one k-point. For the same spin density a coupling goes as 1/S. Against measured couplings, HSE06's median error in size was 7% for nuclei other than transition-metal guests' own, which passed our check, and 39% for those, which missed it: d³ and d⁵ ions were too small, and the d⁷ and d⁸ ions of Co, Ni and Cu too large."], "members": [{"member": "Al_Ga, S = 5/2", "HSE06": 7.04, "DD-PBE0": 6.97, "r²SCAN": 8.44, "PBEsol": 6.44}, {"member": "As_N, S = 5/2", "HSE06": 6.21, "DD-PBE0": 6.09, "r²SCAN": 7.44, "PBEsol": 5.22}, {"member": "B_Ga, S = 5/2", "HSE06": 7.32, "DD-PBE0": 7.23, "r²SCAN": 8.74, "PBEsol": 6.65}, {"member": "Be_Ga, S = 3", "note": "another state is lower", "HSE06": 17.3, "DD-PBE0": 16.5, "r²SCAN": 20.3, "PBEsol": 11.7}, {"member": "Be_i, S = 3/2", "HSE06": -3.27, "DD-PBE0": -3.26, "r²SCAN": -3.13, "PBEsol": -3.95}, {"member": "Ca_Ga, S = 2", "HSE06": 8.46, "DD-PBE0": 8.14, "r²SCAN": 8.94, "PBEsol": 7.48}, {"member": "Cd_Ga, S = 2", "HSE06": 9.85, "DD-PBE0": 9.8, "r²SCAN": 11.5, "PBEsol": 9.06}, {"member": "Ge_Ga, S = 2", "HSE06": 4.04, "DD-PBE0": 4.19, "r²SCAN": 5.16, "PBEsol": 4.27}, {"member": "H_i, S = 2", "HSE06": 3.32, "DD-PBE0": 3.4, "r²SCAN": 5.05, "PBEsol": 3.23}, {"member": "In_Ga, S = 5/2", "HSE06": 7.6, "DD-PBE0": 7.53, "r²SCAN": 9.03, "PBEsol": 7.05}, {"member": "Li_Ga, S = 5/2", "note": "another state is close; has opposed spins", "HSE06": 19.9, "DD-PBE0": 18.7, "r²SCAN": 22.5, "PBEsol": 12.1}, {"member": "Li_i, S = 2", "HSE06": 4.89, "DD-PBE0": 5.06, "r²SCAN": 6.13, "PBEsol": 5.53}, {"member": "Mg_Ga, S = 2", "HSE06": 9.06, "DD-PBE0": 8.68, "r²SCAN": 9.7, "PBEsol": 7.19}, {"member": "N_i, S = 2", "HSE06": 12.8, "DD-PBE0": 12.9, "r²SCAN": 13.9, "PBEsol": 10.7}, {"member": "O_N, S = 2", "HSE06": 4.3, "DD-PBE0": 4.5, "r²SCAN": 5.53, "PBEsol": 4.92}, {"member": "P_N, S = 5/2", "HSE06": 6.1, "DD-PBE0": 5.97, "r²SCAN": 7.36, "PBEsol": 5.16}, {"member": "S_N, S = 2", "HSE06": 3.99, "DD-PBE0": 4.19, "r²SCAN": 4.73, "PBEsol": 5.16}, {"member": "Sc_Ga, S = 5/2", "HSE06": 6.77, "DD-PBE0": 6.72, "r²SCAN": 8.16, "PBEsol": 6.18}, {"member": "Si_Ga, S = 2", "HSE06": 4.13, "DD-PBE0": 4.32, "r²SCAN": 5.55, "PBEsol": 4.77}, {"member": "Sn_Ga, S = 2", "HSE06": 5.41, "DD-PBE0": 5.64, "r²SCAN": 6.69, "PBEsol": 6.1}, {"member": "Zn_Ga, S = 2", "HSE06": 9.99, "DD-PBE0": 9.95, "r²SCAN": 11.6, "PBEsol": 9.18}, {"member": "v_N, S = 2", "HSE06": 3.94, "DD-PBE0": 4.15, "r²SCAN": 5.65, "PBEsol": 4.59}], "agreement": {"margin": 1.0, "all methods": {"on_each_member's_sign": {"agree": 22, "disagree": 0}, "on_each_pair's_order": {"agree": 165, "disagree": 0, "too_close_to_tell": 66}}, "DD-PBE0 against HSE06": {"on_each_member's_sign": {"agree": 22, "disagree": 0}, "on_each_pair's_order": {"agree": 190, "disagree": 0, "too_close_to_tell": 41}, "mean_difference": -0.0809, "mean_absolute_difference_as_percent_of_the_mean_size": 2.9, "mean_absolute_difference_in_changes_between_members_as_percent_of_their_mean_size": 6.6}, "r²SCAN against HSE06": {"on_each_member's_sign": {"agree": 22, "disagree": 0}, "on_each_pair's_order": {"agree": 187, "disagree": 0, "too_close_to_tell": 44}, "mean_difference": 1.36, "mean_absolute_difference_as_percent_of_the_mean_size": 18.0, "mean_absolute_difference_in_changes_between_members_as_percent_of_their_mean_size": 12.6}, "PBEsol against HSE06": {"on_each_member's_sign": {"agree": 22, "disagree": 0}, "on_each_pair's_order": {"agree": 167, "disagree": 0, "too_close_to_tell": 64}, "mean_difference": -0.928, "mean_absolute_difference_as_percent_of_the_mean_size": 17.9, "mean_absolute_difference_in_changes_between_members_as_percent_of_their_mean_size": 37.6}}}]}